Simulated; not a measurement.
{"formula": "Sc3MnIn3Ge2", "space_group": "P-62m", "property": "plasma frequency and Fermi velocity", "method": {"name": "r²SCAN", "program": "The DFT code and BoltzTraP2 26.3.1", "known_error": "In our tests on 28 metals, its plasma frequencies missed the measured ones by 13% in the median and were mostly too high, most of all in the magnets Fe and FeSn, at 1.7 and 2.6 times the measured."}, "notes": ["BoltzTraP2 interpolated the bands from 333 irreducible k-points. The sums over the Fermi surface are at 300 K, without spin–orbit coupling. The plasma frequency is Drude's, unscreened. All electrons are taken to have one mean free path λ, which isn't calculated. Correlations that make electrons heavier are left out.", "These are the figures of the magnetic order that is given, and can change much with that order.", "The remaining notes are on the crystal's structure and ground state.", "r²SCAN can give a metal moments that are too large, or that the real one lacks, and can choose the wrong order."], "structure": {"cell": {"a": 7.198, "c": 4.03}, "sites": [["Sc", "3f", 0.4081, 0, 0], ["Mn", "1a", 0, 0, 0], ["In", "3g", 0.7477, 0, 0.5], ["Ge", "2d", "1/3", "2/3", 0.5]], "relaxed_in": "r²SCAN", "starting_structure": "a guess, made by putting other elements into a known structure and scaling its cell"}, "values": {"plasma_frequency_eV": 1.77, "rms_fermi_velocity_1e5_m_per_s": 2.34, "resistivity_times_mean_free_path_1e-16_ohm_m2": 40.4, "lowest_plasma_frequency_eV": 1.66, "highest_plasma_frequency_eV": 1.96, "resistivity_times_mean_free_path_along_best_axis_1e-16_ohm_m2": 30.7, "resistivity_times_mean_free_path_along_worst_axis_1e-16_ohm_m2": 47.9}, "ground_state": {"method": "r²SCAN", "program": "dft", "energy_above_hull_meV_per_atom": 120, "magnetic_order": "antiferromagnetic"}, "notes_on_the_results": {"notes": ["The plasma frequency is 1.66 eV in the ab plane and 1.96 along c, with a root mean square of 1.77. On their own k-mesh, these sums have 0.44 states per eV and atom at the Fermi level.", "The resistivity times λ is 47.9 × 10⁻¹⁶ Ω m² in the ab plane and 30.7 along c, with a harmonic mean of 40.4."]}, "run_times": {"this_property": ["r²SCAN single point with band energies, 7 runs (18 atoms, 288 k-points, spin-polarised): from 33 s (bands at 32 k-points) to 4.2 min (bands at 320 k-points) on 16 vCPUs (AMD EPYC), summing to 16 min.", "BoltzTraP2, band interpolation and Boltzmann transport, 4 runs (18 atoms, 20 bands): from 4 s (32 irreducible k-points) to 7 s (333 irreducible k-points) on 4 vCPUs (AMD EPYC), summing to 20 s.", "Together these used 4.2 vCPU-hours."]}}